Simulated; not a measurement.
{"step": "CHC* + O* → C2* + OH*", "face": "Ir(100)", "method": "r²SCAN+rVV10 single points in two plane-wave PAW programs, our DFT code and VASP 6.6.1 (at 600 eV, mostly on its GW or hard potentials, with real-space projectors and from a rough start in RPBE), on a saddle and the minima on its two sides, as rev-vdW-DF2 made them from a learned potential's path. They share the slab of 80 atoms, the k-mesh and the smearing. Both values are without spin, so that they can be compared. rev-vdW-DF2 found no moment at the saddle, though r²SCAN may have a lower, magnetic state. The minima needn't be the lowest states of the reactants and products, and a star marks what is adsorbed. This tests the programs, and says nothing of the functional's own error.", "bonded": {"before": "C to 2 Ir (×2); O to 2 Ir", "top": "C to 4 Ir; C to 2 Ir; O to 2 Ir", "after": "C to 2 Ir (×2); O to 2 Ir"}, "top_above_the_minimum_before_it_eV": {"our DFT code": 1.261, "VASP": 1.255, "difference": "0.006 eV, 0.5% of their mean size"}, "top_above_the_minimum_after_it_eV": {"our DFT code": 0.628, "VASP": 0.627, "difference": "0.001 eV, 0.2% of their mean size"}, "run_times": ["r²SCAN+rVV10 single point on a slab in our DFT code, with a search for lower electronic states, 3 runs (84 atoms): 236 to 644 s each on 16 vCPUs (AMD EPYC, Intel Xeon)."]}